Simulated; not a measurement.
{"material": "Cmc2₁ HfGeTe₄(010) on Ibam SiSe₂(110)", "family": "junctions of semiconductors and insulators", "design": {"substrate": "SiSe2", "film": "HfGeTe4", "fit": 1}, "method": "One abrupt interface between two stoichiometric slabs in vacuum, at 0 K, with the film strained to the substrate. Indices are on the axes of each space group's standard setting. Each crystal was relaxed beforehand in r²SCAN+rVV10 in VASP. The learned potential PET-MAD ranked its faces and endings, and with D3 chose the arrangement, and but for magnetic metals and some other magnets set the film's thinning and inner displacements and each slab's far face, which DFT holds as they are. r²SCAN+rVV10 in our DFT code (PAW, 480 eV, dipole correction) relaxed up to 6 Å on each side of the interface, and the same atoms of each slab alone, for up to three pairs of endings. The values are those of the pair with the highest work of separation less the cost of its two cuts, which is the potential's less what the bare slabs gain in DFT. Band edges are those of the unstrained bulk crystals in HSE06, plus any spin–orbit shift from r²SCAN in VASP, lined up by the atoms' potentials in each slab's middle, and followed to the interface along any field there.", "check_against_measurements": {"summary": "The valence offsets were compared with published measurements on 103 pairs, whatever face was measured, and the conduction offsets on 40, many of them derived from measured gaps. They were 0.91 and 0.93 eV off (root mean square). Half of the valence offsets were within 0.38 eV, but 19 missed by over 1 eV, and the worst by 3.9 eV. Sorted afterwards, those with a face that is said to be made neutral by a partly filled plane, or with a warning of a field, did no better than predicting no change, and those with a gap of over 6 eV were about 1.2 eV off. The work and the dipole are unchecked. About a fifth of the library was added after this comparison: most of its magnets, ordered alloys and semimetals, every crystal of over 24 atoms, and those with Pr, Nd or a noble gas.", "properties": {"valence offset": {"bar": "missed, with a mean error in a change of 0.92 eV, against a bar of 0.35 and 1.76 for predicting no change", "least_change_taken_as_resolved": "0.95 eV"}, "conduction offset": {"bar": "missed, with a mean error in a change of 0.70 eV, against a bar of 0.35 and 1.42 for predicting no change", "least_change_taken_as_resolved": "0.95 eV"}}}, "known_limit": "Our DFT code often warns that a k-mesh, which is shifted off Γ, lacks the crystal's symmetry. For 107 bulk crystals with that warning, the HSE06 gaps were within 0.1 eV of VASP's. Its effect on the slabs is untested.", "warnings": ["Spin–orbit coupling may close or invert HfGeTe₄'s gap, which these edges don't allow for, so they may be out by a few tenths of an eV.", "Nothing tests how far the two crystals would react in time, or whether this interface could be grown. Other faces, endings or oxygen contents can give very different values."], "substrate": {"formula": "SiSe2", "space_group": "Ibam", "lattice_lengths_A": [6.008, 9.642, 5.851], "face": "(110)", "cells_in_the_ending": 1, "outer_planes_before_relaxing": "Se, Se at 1.3 Å, Si₂ at 1.7 Å, Se at 2.2 Å", "on_the_relaxed_bare_face": "each element's outermost atom lies at a depth of 0.0 Å for Se and 1.7 Å for Si", "hse06_gap_eV": 2.66, "r2scan_rvv10_gap_without_spin_orbit_coupling_eV": 2.04, "spin_orbit_coupling_included": true, "bare_ionisation_energy_eV": 6.19, "bare_electron_affinity_eV": 3.53}, "film": {"formula": "HfGeTe4", "space_group": "Cmc2_1", "lattice_lengths_A": [3.98, 16.195, 11.036], "face": "(010)", "cells_in_the_ending": 1, "outer_planes_before_relaxing": "Te, Te at 1.3 Å, Te at 1.6 Å, Hf at 2.2 Å", "on_the_relaxed_bare_face": "each element's outermost atom lies at a depth of 0.0 Å for Te, 2.1 Å for Hf and 3.3 Å for Ge", "note": "The lattice lengths are the unstrained crystal's, and the bare levels the strained film's.", "hse06_gap_eV": 0.65, "r2scan_rvv10_gap_without_spin_orbit_coupling_eV": 0.48, "spin_orbit_coupling_included": true, "bare_ionisation_energy_eV": 4.65, "bare_electron_affinity_eV": 4.0}, "fit": "3 cells of HfGeTe₄(010) on 4 of SiSe₂(110), with [001] along [1-10], in 132.9 Å² and 204 atoms; the film is strained by +2.9% and −2.0% in the plane and −0.2% along its normal", "values": {"valence_offset_eV": 1.71, "conduction_offset_eV": -0.29, "work_of_separation_J_per_m2": 0.16, "shortest_distance_across_A": 3.49, "interface_dipole_eV": 0.18, "alignment": "straddling (type I), with the lower conduction edge in HfGeTe₄ and the higher valence edge in HfGeTe₄"}, "standard_errors": {}, "definitions": {"valence_offset_eV": "The film's valence edge less the substrate's.", "conduction_offset_eV": "The film's conduction edge less the substrate's.", "work_of_separation_J_per_m2": "The energy to part the interface into two relaxed slabs, with the film still strained.", "shortest_distance_across_A": "The shortest distance between an atom of the substrate and one of the film.", "interface_dipole_eV": "How far joining raises the film's levels against the substrate's, from where a common vacuum level puts them."}, "search": ["the learned potential PET-MAD, with D3's dispersion, relaxed 32 placings, and has a work of separation of 0.19 J/m² for this one", "SiSe₂ ends, before relaxing and in one cell of its face, in Se, Se at 1.3 Å, Si₂ at 1.7 Å, Se at 2.2 Å", "HfGeTe₄ ends, before relaxing and in one cell of its face, in Te, Te at 1.3 Å, Te at 1.6 Å, Hf at 2.2 Å"], "other_endings": [], "bonding": "shortest distance across 3.49 Å (Te–Se, the film's atom first); contacts within 1.17 times their covalent radii and 0.7 Å of both atoms' shortest: none", "structure": {"cell_A": [[0.0, 11.36, 0.0], [-11.702, 0.0, 0.0], [0.0, 0.0, 57.6]], "symbols": "Se Se Si Si Se Se Se Se Si Si Se Se Se Se Si Si Se Se Se Se Si Si Se Se Se Se Si Si Se Se Se Se Si Si Se Se Se Se Si Si Se Se Se Se Si Si Se Se Se Se Si Si Se Se Se Se Si Si Se Se Se Se Si Si Se Se Se Se Si Si Se Se Se Se Si Si Se Se Se Se Si Si Se Se Se Se Si Si Se Se Se Se Si Si Se Se Te Te Te Hf Te Ge Ge Te Hf Te Te Te Te Te Te Hf Te Ge Ge Te Hf Te Te Te Te Te Te Hf Te Ge Ge Te Hf Te Te Te Te Te Te Hf Te Ge Ge Te Hf Te Te Te Te Te Te Hf Te Ge Ge Te Hf Te Te Te Te Te Te Hf Te Ge Ge Te Hf Te Te Te Te Te Te Hf Te Ge Ge Te Hf Te Te Te Te Te Te Hf Te Ge Ge Te Hf Te Te Te Te Te Te Hf Te Ge Ge Te Hf Te Te Te", "substrate_atoms": 96, "positions_from_the_learned_potential_A": [[-5.87, 3.57, 6.62], [-2.94, 5.56, 7.96], [-7.33, 3.85, 8.34], [-4.41, 3.85, 8.34], [-2.95, 2.14, 8.69], [-5.87, 4.13, 10.07], [-5.85, 0.34, 11.74], [-2.93, 2.37, 13.0], [-1.46, 0.67, 13.46], [-4.39, 0.67, 13.46], [-5.85, 4.66, 13.91], [-5.85, 1.01, 15.18], [-2.93, 2.84, 16.83], [-5.85, 4.87, 18.1], [-4.39, 3.18, 18.56], [-7.31, 3.18, 18.56], [-5.85, 1.48, 19.01], [-2.93, 3.51, 20.28], [-5.74, 5.26, 21.96], [-5.9, 1.6, 23.6], [-4.39, 11.25, 23.75], [-1.46, 11.25, 23.75], [-2.92, 3.89, 24.24], [-2.93, 0.05, 25.49], [-8.79, 9.25, 6.62], [-5.87, 11.24, 7.96], [-10.26, 9.53, 8.34], [-7.33, 9.53, 8.34], [-5.87, 7.82, 8.69], [-8.79, 9.81, 10.07], [-8.78, 6.02, 11.74], [-5.85, 8.05, 13.0], [-4.39, 6.35, 13.46], [-7.31, 6.35, 13.46], [-8.78, 10.34, 13.91], [-8.78, 6.69, 15.18], [-5.85, 8.52, 16.83], [-8.78, 10.55, 18.1], [-7.31, 8.86, 18.56], [-10.24, 8.86, 18.56], [-8.78, 7.16, 19.01], [-5.85, 9.19, 20.28], [-8.78, 11.06, 22.05], [-8.78, 7.25, 23.13], [-7.32, 5.56, 23.57], [-4.4, 5.58, 23.77], [-5.81, 9.48, 24.05], [-5.98, 5.89, 25.39], [-0.02, 3.57, 6.62], [-8.8, 5.56, 7.96], [-1.48, 3.85, 8.34], [-10.26, 3.85, 8.34], [-8.8, 2.14, 8.69], [-0.02, 4.13, 10.07], [-0.0, 0.34, 11.74], [-8.78, 2.37, 13.0], [-7.31, 0.67, 13.46], [-10.24, 0.67, 13.46], [0.0, 4.66, 13.91], [0.0, 1.01, 15.18], [-8.78, 2.84, 16.83], [-0.0, 4.87, 18.1], [-10.24, 3.18, 18.56], [-1.46, 3.18, 18.56], [0.0, 1.48, 19.01], [-8.78, 3.51, 20.28], [-0.12, 5.27, 21.95], [-11.66, 1.6, 23.59], [-10.25, 11.18, 23.79], [-7.31, 11.17, 23.8], [-8.78, 3.84, 23.89], [-8.78, 11.16, 25.55], [-2.94, 9.25, 6.62], [-0.02, 11.24, 7.96], [-4.41, 9.53, 8.34], [-1.48, 9.53, 8.34], [-0.02, 7.82, 8.69], [-2.94, 9.81, 10.07], [-2.93, 6.02, 11.74], [0.0, 8.05, 13.0], [-10.24, 6.35, 13.46], [-1.46, 6.35, 13.46], [-2.93, 10.34, 13.91], [-2.93, 6.69, 15.18], [0.0, 8.52, 16.83], [-2.93, 10.55, 18.1], [-1.46, 8.86, 18.56], [-4.39, 8.86, 18.56], [-2.93, 7.16, 19.01], [0.0, 9.19, 20.28], [-2.93, 11.12, 22.0], [-2.93, 7.31, 23.5], [-1.46, 5.58, 23.77], [-10.24, 5.57, 23.56], [-0.05, 9.49, 24.04], [-11.58, 5.9, 25.38], [-2.9, 8.18, 50.98], [-2.9, 10.64, 49.76], [-0.96, 5.49, 49.43], [-0.96, 8.57, 48.84], [-0.96, 1.99, 47.81], [-2.91, 5.07, 47.65], [-0.96, 10.75, 47.0], [-2.91, 7.67, 46.83], [-10.71, 2.87, 45.79], [-10.71, 11.19, 45.23], [-0.96, 4.95, 44.93], [-0.96, 2.54, 43.61], [-0.96, 8.22, 42.99], [-0.96, 10.63, 41.68], [-2.91, 5.51, 41.37], [-2.91, 8.55, 40.81], [-10.71, 1.99, 39.72], [-0.96, 5.04, 39.61], [-2.91, 10.72, 38.92], [-0.96, 7.67, 38.8], [-0.96, 2.87, 37.71], [-0.96, 11.19, 37.15], [-10.71, 4.95, 36.85], [-2.91, 2.54, 35.53], [-2.91, 8.22, 34.91], [-2.91, 10.63, 33.6], [-0.96, 5.51, 33.29], [-0.96, 8.54, 32.74], [-0.94, 1.99, 31.71], [-2.91, 5.06, 31.53], [-0.94, 10.75, 30.89], [-2.91, 7.66, 30.72], [-10.71, 2.88, 29.67], [-10.73, 11.17, 29.07], [-0.97, 4.94, 28.82], [-0.97, 2.52, 27.54], [-6.8, 8.18, 50.98], [-6.8, 10.64, 49.76], [-4.86, 5.49, 49.43], [-4.86, 8.57, 48.84], [-4.86, 1.99, 47.81], [-6.81, 5.07, 47.65], [-4.86, 10.75, 47.0], [-6.81, 7.67, 46.83], [-2.91, 2.87, 45.79], [-2.91, 11.19, 45.23], [-4.86, 4.95, 44.93], [-4.86, 2.54, 43.61], [-4.86, 8.22, 42.99], [-4.86, 10.63, 41.68], [-6.81, 5.51, 41.37], [-6.81, 8.55, 40.81], [-2.91, 1.99, 39.72], [-4.86, 5.04, 39.61], [-6.81, 10.72, 38.92], [-4.86, 7.67, 38.8], [-4.86, 2.87, 37.71], [-4.86, 11.19, 37.15], [-2.91, 4.95, 36.85], [-6.81, 2.54, 35.53], [-6.81, 8.22, 34.91], [-6.81, 10.63, 33.6], [-4.86, 5.51, 33.29], [-4.86, 8.54, 32.74], [-4.88, 1.99, 31.71], [-6.81, 5.06, 31.52], [-4.87, 10.75, 30.89], [-6.81, 7.67, 30.72], [-2.91, 2.86, 29.71], [-2.91, 11.16, 29.15], [-4.83, 4.94, 28.82], [-4.85, 2.53, 27.54], [-10.7, 8.18, 50.98], [-10.7, 10.64, 49.76], [-8.76, 5.49, 49.43], [-8.76, 8.57, 48.84], [-8.76, 1.99, 47.81], [-10.71, 5.07, 47.65], [-8.76, 10.75, 47.0], [-10.71, 7.67, 46.83], [-6.81, 2.87, 45.79], [-6.81, 11.19, 45.23], [-8.76, 4.95, 44.93], [-8.76, 2.54, 43.61], [-8.76, 8.22, 42.99], [-8.76, 10.63, 41.68], [-10.71, 5.51, 41.37], [-10.71, 8.55, 40.81], [-6.81, 1.99, 39.72], [-8.76, 5.04, 39.61], [-10.71, 10.72, 38.92], [-8.76, 7.67, 38.8], [-8.76, 2.87, 37.71], [-8.76, 11.19, 37.15], [-6.81, 4.95, 36.85], [-10.71, 2.54, 35.53], [-10.71, 8.22, 34.91], [-10.71, 10.63, 33.6], [-8.76, 5.51, 33.29], [-8.76, 8.54, 32.73], [-8.76, 1.98, 31.68], [-10.71, 5.06, 31.52], [-8.76, 10.75, 30.84], [-10.71, 7.66, 30.72], [-6.81, 2.88, 29.67], [-6.8, 11.17, 29.07], [-8.75, 4.98, 28.8], [-8.76, 2.58, 27.5]], "relaxed_positions_A": [[-5.87, 3.57, 6.62], [-2.94, 5.56, 7.96], [-7.33, 3.85, 8.34], [-4.41, 3.85, 8.34], [-2.95, 2.14, 8.69], [-5.87, 4.13, 10.07], [-5.85, 0.34, 11.74], [-2.93, 2.37, 13.0], [-1.46, 0.67, 13.46], [-4.39, 0.67, 13.46], [-5.85, 4.66, 13.91], [-5.85, 1.01, 15.18], [-2.93, 2.84, 16.83], [-5.85, 4.87, 18.1], [-4.39, 3.18, 18.56], [-7.31, 3.18, 18.56], [-5.85, 1.48, 19.01], [-2.93, 3.51, 20.28], [-5.75, 5.25, 21.94], [-5.9, 1.57, 23.54], [-4.39, 11.23, 23.72], [-1.47, 11.23, 23.72], [-2.92, 3.89, 24.25], [-2.92, 0.02, 25.46], [-8.79, 9.25, 6.62], [-5.87, 11.24, 7.96], [-10.26, 9.53, 8.34], [-7.33, 9.53, 8.34], [-5.87, 7.82, 8.69], [-8.79, 9.81, 10.07], [-8.78, 6.02, 11.74], [-5.85, 8.05, 13.0], [-4.39, 6.35, 13.46], [-7.31, 6.35, 13.46], [-8.78, 10.34, 13.91], [-8.78, 6.69, 15.18], [-5.85, 8.52, 16.83], [-8.78, 10.55, 18.1], [-7.31, 8.86, 18.56], [-10.24, 8.86, 18.56], [-8.78, 7.16, 19.01], [-5.85, 9.19, 20.28], [-8.78, 11.04, 22.01], [-8.78, 7.26, 23.12], [-7.32, 5.56, 23.57], [-4.4, 5.58, 23.76], [-5.8, 9.47, 24.02], [-5.97, 5.88, 25.38], [-0.02, 3.57, 6.62], [-8.8, 5.56, 7.96], [-1.48, 3.85, 8.34], [-10.26, 3.85, 8.34], [-8.8, 2.14, 8.69], [-0.02, 4.13, 10.07], [0.0, 0.34, 11.74], [-8.78, 2.37, 13.0], [-7.31, 0.67, 13.46], [-10.24, 0.67, 13.46], [0.0, 4.66, 13.91], [0.0, 1.01, 15.18], [-8.78, 2.84, 16.83], [0.0, 4.87, 18.1], [-10.24, 3.18, 18.56], [-1.46, 3.18, 18.56], [0.0, 1.48, 19.01], [-8.78, 3.51, 20.28], [-0.11, 5.26, 21.94], [-11.65, 1.57, 23.53], [-10.24, 11.15, 23.75], [-7.31, 11.15, 23.76], [-8.78, 3.84, 23.91], [-8.78, 11.11, 25.51], [-2.94, 9.25, 6.62], [-0.02, 11.24, 7.96], [-4.41, 9.53, 8.34], [-1.48, 9.53, 8.34], [-0.02, 7.82, 8.69], [-2.94, 9.81, 10.07], [-2.93, 6.02, 11.74], [0.0, 8.05, 13.0], [-10.24, 6.35, 13.46], [-1.46, 6.35, 13.46], [-2.93, 10.34, 13.91], [-2.93, 6.69, 15.18], [0.0, 8.52, 16.83], [-2.93, 10.55, 18.1], [-1.46, 8.86, 18.56], [-4.39, 8.86, 18.56], [-2.93, 7.16, 19.01], [0.0, 9.19, 20.28], [-2.93, 11.11, 21.97], [-2.93, 7.3, 23.45], [-1.46, 5.58, 23.76], [-10.24, 5.56, 23.56], [-0.05, 9.47, 24.02], [-11.58, 5.89, 25.38], [-2.9, 8.2, 51.02], [-2.9, 10.65, 49.8], [-0.96, 5.5, 49.46], [-0.96, 8.59, 48.88], [-0.96, 2.0, 47.84], [-2.91, 5.09, 47.69], [-0.96, 10.77, 47.03], [-2.91, 7.69, 46.86], [-10.71, 2.89, 45.83], [-10.71, 11.2, 45.27], [-0.96, 4.96, 44.96], [-0.96, 2.55, 43.65], [-0.96, 8.23, 43.02], [-0.96, 10.64, 41.71], [-2.91, 5.52, 41.4], [-2.91, 8.57, 40.84], [-10.71, 2.0, 39.75], [-0.96, 5.06, 39.64], [-2.91, 10.74, 38.95], [-0.96, 7.68, 38.84], [-0.96, 2.89, 37.75], [-0.96, 11.2, 37.19], [-10.71, 4.96, 36.88], [-2.91, 2.55, 35.57], [-2.91, 8.23, 34.94], [-2.91, 10.64, 33.63], [-0.96, 5.52, 33.32], [-0.95, 8.57, 32.76], [-0.94, 1.99, 31.71], [-2.91, 5.06, 31.57], [-0.94, 10.74, 30.89], [-2.91, 7.68, 30.75], [-10.71, 2.91, 29.69], [-10.72, 11.2, 29.09], [-0.98, 4.95, 28.82], [-0.96, 2.53, 27.55], [-6.8, 8.2, 51.02], [-6.8, 10.65, 49.8], [-4.86, 5.5, 49.46], [-4.86, 8.59, 48.88], [-4.86, 2.0, 47.84], [-6.81, 5.09, 47.69], [-4.86, 10.77, 47.03], [-6.81, 7.69, 46.86], [-2.91, 2.89, 45.83], [-2.91, 11.2, 45.27], [-4.86, 4.96, 44.96], [-4.86, 2.55, 43.65], [-4.86, 8.23, 43.02], [-4.86, 10.64, 41.71], [-6.81, 5.52, 41.4], [-6.81, 8.57, 40.84], [-2.91, 2.0, 39.75], [-4.86, 5.06, 39.64], [-6.81, 10.74, 38.95], [-4.86, 7.68, 38.84], [-4.86, 2.89, 37.75], [-4.86, 11.2, 37.19], [-2.91, 4.96, 36.88], [-6.81, 2.55, 35.57], [-6.81, 8.23, 34.94], [-6.81, 10.64, 33.63], [-4.86, 5.52, 33.32], [-4.86, 8.57, 32.76], [-4.87, 1.99, 31.71], [-6.81, 5.07, 31.56], [-4.87, 10.74, 30.89], [-6.81, 7.69, 30.75], [-2.91, 2.88, 29.72], [-2.91, 11.19, 29.15], [-4.84, 4.95, 28.82], [-4.85, 2.53, 27.55], [-10.7, 8.2, 51.02], [-10.7, 10.65, 49.8], [-8.76, 5.5, 49.46], [-8.76, 8.59, 48.88], [-8.76, 2.0, 47.84], [-10.71, 5.09, 47.69], [-8.76, 10.77, 47.03], [-10.71, 7.69, 46.86], [-6.81, 2.89, 45.83], [-6.81, 11.2, 45.27], [-8.76, 4.96, 44.96], [-8.76, 2.55, 43.65], [-8.76, 8.23, 43.02], [-8.76, 10.64, 41.71], [-10.71, 5.52, 41.4], [-10.71, 8.57, 40.84], [-6.81, 2.0, 39.75], [-8.76, 5.06, 39.64], [-10.71, 10.74, 38.95], [-8.76, 7.68, 38.84], [-8.76, 2.89, 37.75], [-8.76, 11.2, 37.19], [-6.81, 4.96, 36.88], [-10.71, 2.55, 35.57], [-10.71, 8.23, 34.94], [-10.71, 10.64, 33.63], [-8.76, 5.52, 33.32], [-8.76, 8.57, 32.76], [-8.76, 1.99, 31.68], [-10.71, 5.07, 31.56], [-8.76, 10.74, 30.85], [-10.71, 7.68, 30.75], [-6.81, 2.91, 29.69], [-6.8, 11.2, 29.09], [-8.76, 5.0, 28.8], [-8.76, 2.59, 27.52]], "largest_force_eV_per_A": 0.028}, "run_times": ["structure search with the learned potential PET-MAD and D3 (204 atoms): 368 s on 16 vCPUs (AMD EPYC).", "r²SCAN+rVV10 potentials and edges of a bulk crystal in our DFT code, 2 runs (6 to 12 atoms): 6 to 13 s each on 16 vCPUs (AMD EPYC, Intel Xeon).", "HSE06 band edges of a bulk crystal in our DFT code, 2 runs (6 to 12 atoms): 11 to 47 s each on 16 vCPUs (AMD EPYC, Intel Xeon).", "r²SCAN+rVV10 relaxation of a slab in our DFT code, 3 runs (96 to 204 atoms): 268 to 1,117 s each on 16 vCPUs (Intel Xeon).", "r²SCAN+rVV10 single point of a slab in our DFT code, 3 runs (96 to 204 atoms): 79 to 647 s each on 16 vCPUs (Intel Xeon)."]}